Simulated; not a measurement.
{"material": "amorphous Si₇₃Al₂₇ oxynitride with 20% N", "family": "silicate, aluminate and oxynitride glasses", "design": {"Al": 27, "Mg": 0, "Sr": 0, "La": 0, "Y": 0, "Sc": 0, "Ta": 0, "Ti": 0, "nitrogen": 20}, "nominal_atomic_percent": {"Si": 27.08, "Al": 10.02, "O": 50.32, "N": 12.58}, "method": "One small cell of this glass, which a learned potential quenched from the melt. r²SCAN in the DFT code relaxed the atoms without spin, in a cell whose volume the potential had set, and HSE06 was run on the result. A gap lies between a cell's highest filled and lowest empty levels at Γ, so tail and defect states count. The formation energy is from the elements' crystals and O₂ and N₂ molecules, with no correction. The quench is many orders of magnitude faster than any real melt's, and the glass has no hydrogen or pores, so a deposited film may be denser or lighter. This composition may crystallise, unmix or lose nitrogen when it is really melted.", "check_against_measurements": "None of these values has been checked against measurements.", "atoms_in_the_cell": {"Al": 8, "N": 10, "O": 41, "Si": 22}, "shows_crystalline_order": false, "formation_energy_ev_per_atom": -2.528, "r2scan_gap_ev": 3.398, "hse06_gap_ev": 4.346, "relaxation": {"converged": true, "steps": 6, "energy_change_ev": -0.093, "largest_force_left_ev_per_angstrom": 0.043}, "structure_from_the_learned_potential": {"cubic_cell_side_angstrom": 10.211, "positions_angstrom": {"Al": [[8.28, 3.604, 0.622], [6.704, 6.227, 8.036], [4.768, 1.856, 3.362], [0.066, 1.312, 7.482], [1.766, 5.659, 6.521], [0.339, 2.617, 1.605], [0.543, 5.98, 4.248], [5.327, 3.565, 9.537]], "N": [[9.991, 8.953, 5.281], [4.48, 8.698, 6.159], [1.491, 2.217, 8.291], [0.821, 4.969, 8.014], [6.526, 2.354, 3.665], [8.177, 5.123, 8.006], [5.322, 9.595, 10.176], [7.024, 2.817, 6.603], [1.83, 7.587, 6.745], [9.554, 7.544, 8.001]], "O": [[9.301, 2.701, 8.188], [3.63, 3.385, 7.143], [10.096, 5.981, 5.932], [6.195, 7.184, 9.366], [6.502, 7.086, 6.555], [1.896, 4.879, 4.809], [7.353, 9.549, 5.948], [3.647, 5.934, 6.7], [7.999, 6.776, 3.413], [3.107, 5.276, 2.495], [4.069, 7.107, 0.78], [3.725, 3.102, 3.92], [10.089, 3.667, 0.137], [3.343, 0.759, 6.965], [7.745, 4.871, 1.608], [4.584, 0.588, 4.511], [1.362, 7.408, 3.812], [8.142, 9.421, 9.693], [2.746, 10.058, 0.434], [0.116, 9.79, 7.966], [8.788, 2.493, 2.001], [5.462, 4.788, 8.137], [7.114, 3.168, 9.49], [3.75, 7.889, 8.616], [1.045, 9.659, 2.627], [0.563, 1.159, 0.746], [6.052, 8.292, 4.114], [6.995, 8.315, 1.621], [4.196, 1.96, 9.291], [9.94, 5.161, 3.002], [4.791, 4.508, 0.628], [5.58, 6.22, 2.603], [7.139, 0.725, 1.464], [1.463, 3.203, 2.703], [0.409, 8.789, 0.177], [7.897, 4.391, 4.395], [8.488, 0.398, 3.7], [5.456, 4.45, 5.359], [4.483, 1.466, 1.67], [2.242, 9.773, 4.921], [9.425, 1.178, 6.016]], "Si": [[3.474, 7.656, 7.058], [6.152, 8.421, 5.729], [3.12, 2.034, 7.902], [4.179, 0.615, 0.37], [6.936, 9.574, 0.614], [9.615, 5.872, 7.55], [6.768, 3.4, 5.05], [1.213, 9.946, 1.037], [1.108, 8.951, 4.1], [4.634, 4.573, 6.712], [3.673, 10.11, 5.586], [8.729, 10.153, 5.25], [4.39, 5.733, 1.61], [7.689, 1.491, 2.808], [0.351, 8.393, 6.823], [8.341, 5.218, 3.078], [4.839, 7.935, 9.81], [2.571, 4.07, 3.464], [6.617, 7.421, 2.904], [0.505, 3.521, 8.784], [7.816, 3.449, 7.862], [9.552, 8.803, 9.173]]}}, "structure_relaxed_by_dft": {"cubic_cell_side_angstrom": 10.211, "positions_angstrom": {"Al": [[8.276, 3.628, 0.616], [6.717, 6.239, 8.048], [4.762, 1.864, 3.377], [0.059, 1.31, 7.482], [1.759, 5.679, 6.498], [0.325, 2.603, 1.603], [0.522, 5.985, 4.221], [5.322, 3.585, 9.532]], "N": [[10.008, 8.96, 5.272], [4.487, 8.72, 6.179], [1.491, 2.22, 8.3], [0.812, 4.973, 7.986], [6.515, 2.359, 3.661], [8.184, 5.123, 8.0], [5.312, 9.583, 10.192], [7.041, 2.802, 6.574], [1.838, 7.607, 6.767], [9.541, 7.55, 7.988]], "O": [[9.307, 2.708, 8.175], [3.634, 3.394, 7.147], [10.101, 6.029, 5.924], [6.224, 7.177, 9.398], [6.501, 7.091, 6.566], [1.864, 4.872, 4.791], [7.368, 9.543, 5.937], [3.635, 5.933, 6.679], [8.003, 6.773, 3.417], [3.107, 5.253, 2.483], [4.095, 7.11, 0.805], [3.704, 3.094, 3.958], [10.082, 3.665, 0.13], [3.304, 0.772, 6.954], [7.727, 4.891, 1.593], [4.617, 0.601, 4.54], [1.394, 7.393, 3.817], [8.152, 9.395, 9.724], [2.731, 10.078, 0.426], [0.115, 9.786, 7.969], [8.772, 2.515, 1.996], [5.461, 4.806, 8.135], [7.112, 3.182, 9.478], [3.785, 7.835, 8.618], [1.066, 9.639, 2.625], [0.513, 1.128, 0.758], [6.044, 8.293, 4.123], [6.959, 8.301, 1.639], [4.187, 1.971, 9.289], [9.929, 5.159, 2.98], [4.804, 4.508, 0.637], [5.581, 6.18, 2.639], [7.14, 0.711, 1.474], [1.483, 3.163, 2.678], [0.424, 8.767, 0.175], [7.905, 4.394, 4.39], [8.503, 0.419, 3.702], [5.461, 4.459, 5.366], [4.469, 1.475, 1.674], [2.264, 9.773, 4.899], [9.422, 1.183, 6.016]], "Si": [[3.486, 7.659, 7.058], [6.153, 8.428, 5.734], [3.122, 2.046, 7.899], [4.173, 0.609, 0.389], [6.933, 9.554, 0.635], [9.61, 5.881, 7.536], [6.767, 3.414, 5.035], [1.204, 9.934, 1.039], [1.134, 8.933, 4.099], [4.637, 4.589, 6.714], [3.682, 10.118, 5.583], [8.737, 10.153, 5.247], [4.397, 5.73, 1.627], [7.682, 1.502, 2.81], [0.344, 8.395, 6.81], [8.332, 5.22, 3.062], [4.854, 7.912, 9.821], [2.566, 4.057, 3.459], [6.606, 7.399, 2.93], [0.495, 3.531, 8.772], [7.811, 3.446, 7.832], [9.563, 8.8, 9.176]]}}, "run_times": ["a learned potential's quench at 7 K/ps in LAMMPS, 4 melts to a run, 4 runs (399 atoms): 3,354 to 4,564 s each on 4 vCPUs (AMD EPYC, Intel Xeon).", "a learned potential's quench of 6 small cells in LAMMPS (81 atoms): 190 s on 4 vCPUs (Intel Xeon).", "r²SCAN relaxation, 6 runs (78 to 81 atoms): 18 to 36 s each on 16 vCPUs (AMD EPYC, Intel Xeon).", "r²SCAN single point, 6 runs (78 to 81 atoms): 6 to 14 s each on 16 vCPUs (AMD EPYC, Intel Xeon).", "HSE06 single point, 6 runs (78 to 81 atoms): 15 to 30 s each on 16 vCPUs (AMD EPYC, Intel Xeon)."]}